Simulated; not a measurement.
{"series": "Pairs of Ga on a site of Al with a defect on a site of Al in wurtzite AlN, at the charge -1", "what_changes": "the partner", "about": "These values are gathered from the members' own records, and the series may have further members that aren't given here. A pair of members is compared in the methods that have both. The methods disagree on it if two put it in opposite orders, each by more than any stated margin, and it's otherwise too close to tell if one is within that margin. Signs are counted likewise. A percentage is null where the mean size is within the margin. Agreement between methods doesn't show that they're right.", "quantities": [{"quantity": "the relaxation volume with the Fermi level tied to the valence band's edge, in Å³", "methods_and_checks": ["Plane-wave PAW DFT, from supercells' stresses, with each method on its own lattice. Against measurements, and as a share of their mean size, HSE06 missed the volumes of 12 dopants in Si, Ge, GaAs and diamond by 20% on average, the pressure shifts of 16 levels in Si, Ge, GaAs and InP by 19%, and the traceless dipoles of 6 defects in Si and diamond by 26%, with every clear sign right. Most of those levels' shifts are largely the band's own. No other host was checked, and so no oxide or nitride."], "members": [{"member": "Hf on a site of Al", "HSE06": 16.4, "DD-r²SCAN": 16.2, "r²SCAN": 16.2}, {"member": "Si on a site of Al", "HSE06": 6.2, "DD-r²SCAN": 6.0, "r²SCAN": 6.2}], "agreement": {"margin": 0.7, "all methods": {"on_each_member's_sign": {"agree": 2, "disagree": 0}, "on_each_pair's_order": {"agree": 1, "disagree": 0}}, "DD-r²SCAN against HSE06": {"on_each_member's_sign": {"agree": 2, "disagree": 0}, "on_each_pair's_order": {"agree": 1, "disagree": 0}, "mean_difference": -0.2, "mean_absolute_difference_as_percent_of_the_mean_size": 1.8, "mean_absolute_difference_in_changes_between_members_as_percent_of_their_mean_size": 0.0}, "r²SCAN against HSE06": {"on_each_member's_sign": {"agree": 2, "disagree": 0}, "on_each_pair's_order": {"agree": 1, "disagree": 0}, "mean_difference": -0.1, "mean_absolute_difference_as_percent_of_the_mean_size": 0.9, "mean_absolute_difference_in_changes_between_members_as_percent_of_their_mean_size": 2.0}}}]}